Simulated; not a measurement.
{"reaction": "RuCl4 + Si2H6 → Ru(SiH3)Cl3 + SiH3Cl", "what": "Silylation in the gas: Cl on Ru changes places with SiH3 on the Si of Si2H6.", "about": "One reaction of two uncharged molecules in the gas. The first is a precursor for atomic layer or chemical vapour deposition, a fragment of one or the product of its earlier exchanges, and the other a co-reactant, etchant, by-product or radical that it may meet. Such reactions run where doses overlap, and are only analogues of those on a surface. The reaction was listed by rule, so the same pair may react faster in another way, and its molecules may never have been made. Each is taken as a monomer, though some, such as BH3 and many of Al's, dimerise. Formulas show which atoms are joined, and no multiple bonds.", "method": {"program": "PySCF 2.15.1, in Gaussian basis sets with density fitting. Elements beyond Kr have scalar-relativistic core potentials, and lighter ones no relativity.", "search": "The learned potential OrbMol-v2 searched each molecule's shapes, conformers and spins. It sought the path from random guesses with the bonds half made, and by drawing the free molecules together, and followed each saddle down on both sides. Isomers of one complex are taken to interconvert freely.", "structures": "The lowest few forms of each molecule and the lowest path's saddles were relaxed in ωB97X-D3(BJ), in def2-TZVP with def2-SVP on C and H. So were that path's intermediates, and the reactants' complex and the deepest one where the potential binds them by over 34 kJ/mol, in one whole spin. That functional also gave the harmonic vibrations (by finite differences), the dipoles, the Mayer bond orders and the Hirshfeld charges, whose free atoms are spherical, spin-restricted Hartree–Fock ones.", "energies": "Single points on those structures in def2-TZVPD, with no counterpoise correction. ωB97M-V is the main method, and each molecule has the spin that is lowest in it. Open shells are unrestricted, and so is a singlet saddle, pair's complex or molecule with a partly filled d shell, where ωB97X-D3(BJ) finds that lower. Those states were tested for stability only in that functional, from which the others start. The d⁰ molecules of Cr, Ru and Os were tested too, unless a doubt says otherwise, but are taken as open shells only where all four functionals prefer that by 8 kJ/mol or more, since exact exchange favours it. Other singlet molecules are restricted and untested. r²SCAN has no exact exchange, and usually puts barriers too low. Spin–orbit coupling is left out, but for the levels of free O, OH and halogen atoms, which are from separate first-order PBE0 runs in our DFT code.", "CCSD(T)": "On restricted Hartree–Fock orbitals with a frozen core, in def2-TZVPP, plus MP2's change on going to def2-QZVPP. It isn't extrapolated to a complete basis. Transition metals' outer s and p shells, and the d shells of Ga to Br and In to I, are correlated in these valence bases with no counterpoise correction, which overbinds their saddles and complexes (by up to 26 kJ/mol, or 39%, in a few tests in MP2).", "thermal_terms": "Ideal gases at 1 bar, of rigid rotors with unscaled harmonic vibrations, each in one conformer. The entropy of modes under about 100 cm⁻¹ is damped by Grimme's formula. All the methods share these terms."}, "known_errors": ["Against measurements on small molecules, ωB97M-V missed three of our five marks. Its reaction enthalpies are off by 7 kJ/mol on average (8%) in 27 cases with no transition metal, which passed, and by 20 (24%) in 14 with one, which missed. Its 16 rates of abstraction are off threefold on average, which passed. Its 12 other rates are off twentyfold, and their changes between like cases by 106%, which missed. The worst are its only two of transition metals: Ti(NMe2)4 with NH3 is ten million times too slow, for no known reason, and Fe(CO)4 with H2, which changes spin, 20,000 times too fast. Its 20 activation energies are off by 7 kJ/mol (42%), which missed. In that order CCSD(T), which lacks that Ti case, is off by 6%, 16%, elevenfold, eightfold and 21%. Four more cases have no calculated rate. Nearly all the rates are of silanes and germanes, and none is of Mo, W, Ru, Rh or Ir, nor of an exchange between centres, a silylation, an addition to an oxo or a transfer of O.", "In 47 random cases with a rate, most of them small, a separate search from other random starts gave one over ten times higher in 1 (2%), by 300,000 times, and over ten times lower in 2.", "DFT refines only the potential's lowest saddle for a stage, unless that fails. "], "molecules": {"RuCl4": {"spin": "singlet", "other_spins_over_it_kJ_mol": {"quintet": {"ωB97M-V": 25.2, "PW6B95-D3(BJ)": 20.9, "PBE0-D3(BJ)": 6.1, "r²SCAN-D4": -11.8}, "triplet": {"ωB97M-V": 33.0, "PW6B95-D3(BJ)": 28.4, "PBE0-D3(BJ)": 22.0, "r²SCAN-D4": 18.0}}, "reacting_bonds": ["Ru–Cl 2.16 Å, order 1.10"], "charges_e": ["Ru +0.51"], "dipole_D": 0.01, "symmetry_number": 12}, "Si2H6": {"spin": "singlet", "reacting_bonds": ["Si–Si 2.33 Å, order 0.95"], "charges_e": ["Si +0.20"], "dipole_D": 0.0, "symmetry_number": 6}, "Ru(SiH3)Cl3": {"spin": "triplet", "other_spins_over_it_kJ_mol": {"singlet": {"ωB97M-V": 10.1, "PW6B95-D3(BJ)": 7.3, "PBE0-D3(BJ)": 10.0, "r²SCAN-D4": 7.6}}, "reacting_bonds": ["Ru–Si 2.36 Å, order 0.94"], "charges_e": ["Ru +0.43"], "dipole_D": 1.51, "symmetry_number": 1}, "SiH3Cl": {"spin": "singlet", "reacting_bonds": ["Si–Cl 2.05 Å, order 1.13"], "charges_e": ["Si +0.34"], "dipole_D": 1.34, "symmetry_number": 3}}, "reaction_enthalpy_at_298_K_kJ_mol": {"ωB97M-V": -141.6, "PW6B95-D3(BJ)": -127.6, "PBE0-D3(BJ)": -128.2, "r²SCAN-D4": -119.2, "CCSD(T)": -141.5, "range": "22.4 kJ/mol, 17% of their mean size", "signs": "agree"}, "of_which_zero_point_kJ_mol": 4.6, "reaction_entropy_at_298_K_J_mol_K": 24.2, "ωB97M-V_reaction_free_energy_at_1_bar_kJ_mol": {"100 °C": -150.7, "200 °C": -153.1, "300 °C": -155.5, "400 °C": -157.8}, "paths": [{"whole_spin": "singlet", "tries": 240, "path": "None was found, which doesn't show that the reaction is slow."}, {"whole_spin": "triplet", "tries": 240, "path": "None was found, which doesn't show that the reaction is slow."}], "doubts": ["Some of these results are doubtful; see the notes after them."], "notes_on_the_results": {"doubts": ["RuCl4 is lower as a quintet in r²SCAN-D4 (12 kJ/mol), but every method's values are for the singlet.", "In ωB97X-D3(BJ) Ru(SiH3)Cl3 has a singlet form at least 37 kJ/mol lower, in which one Si–H bond has parted and a new Cl–Si bond has formed, so it may not last."]}, "run_times": ["search over shapes, conformers and spins, with the learned potential OrbMol-v2, 4 runs (5 to 8 atoms): 12 to 31 s each on 4 vCPUs (AMD EPYC, Intel Xeon).", "ωB97X-D3(BJ) relaxations and vibrations, and single points in four functionals, in PySCF, 2 runs (5 to 8 atoms): 3,400 to 7,761 s each on 16 vCPUs (AMD EPYC).", "ωB97X-D3(BJ) relaxations and vibrations, and single points in four functionals, in PySCF, 2 runs (5 to 8 atoms): 37 to 60 s each on 4 vCPUs (AMD EPYC).", "search for a reaction's path, with the learned potential OrbMol-v2, 4 runs (13 atoms): 331 to 728 s each on 16 vCPUs (AMD EPYC).", "CCSD(T) in a triple-zeta basis, and MP2 in that and a quadruple-zeta one, in PySCF (5 atoms): 392 s on 8 vCPUs (AMD EPYC).", "CCSD(T) in a triple-zeta basis, and MP2 in that and a quadruple-zeta one, in PySCF, 2 runs (5 to 8 atoms): 24 to 59 s each on 4 vCPUs (AMD EPYC).", "CCSD(T) in a triple-zeta basis, and MP2 in that and a quadruple-zeta one, in PySCF (8 atoms): 2,174 s on 16 vCPUs (AMD EPYC)."]}